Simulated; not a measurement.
{"series": "Adsorption of Hf(NMe2)4 on NHx-ended silicon nitride", "what_changes": "its form and face", "about": "These values are gathered from the members' own records, and the series may have further members that aren't given here. A pair of members is compared in the methods that have both. The methods disagree on it if two put it in opposite orders, each by more than any stated margin, and it's otherwise too close to tell if one is within that margin. Signs are counted likewise. A percentage is null where the mean size is within the margin. Agreement between methods doesn't show that they're right.", "quantities": [{"quantity": "adsorption energy, in eV", "methods_and_checks": ["Plane-wave PAW DFT, with one adsorbate in a periodic slab's cell. A learned potential proposed the poses, r²SCAN+rVV10 relaxed the best, and the other functionals took its lowest structure, which they relaxed again on metals and left as it was elsewhere, so another form may be lower in them. Each value is for the lowest structure found in which the adsorbate stays whole, counted from the clean slab and the free adsorbate, and is negative for binding. A member that reacted in every start, or in effect in its lowest structure, is missing. Reactions weren't searched for and no barrier was calculated, so a member with no remark on a lower product may be only metastable too. Members can also differ in their cell, as each one's coverage shows, and unlike surfaces in their slab's thickness and in how fully they're ended."], "members": [{"member": "β-Si₃N₄(0001) with 6.0 NH₂ and 6.0 NH per nm²", "note": "0.7 per nm²; hydrogen-bonded; its class is unchecked against measurements", "r²SCAN+rVV10": -0.92, "rev-vdW-DF2": -0.75, "RPBE-D3": -0.93, "HSE06-D3": -0.95, "ωB97M-V": -0.96}, {"member": "β-Si₃N₄(10-10) with 4.5 NH₂ and 4.5 NH per nm²", "note": "0.8 per nm²; Hf bonded to the surface's N at 2.40 Å; its class is unchecked against measurements", "r²SCAN+rVV10": -1.19, "rev-vdW-DF2": -0.92, "RPBE-D3": -1.03, "HSE06-D3": -1.26, "ωB97M-V": -1.37}, {"member": "amorphous Si₃N₄ with 4.3 NH₂ and 4.3 NH per nm²", "note": "0.9 per nm²; Hf bonded to the surface's N at 2.33 Å, with 2 Si–N bonds of the slab opened; counted from a metastable form of the clean slab; its class is unchecked against measurements", "r²SCAN+rVV10": -1.71, "rev-vdW-DF2": -1.43, "RPBE-D3": -1.7, "HSE06-D3": -1.73, "ωB97M-V": -1.74}], "agreement": {"margin": 0.05, "all methods": {"on_each_member's_sign": {"agree": 3, "disagree": 0}, "on_each_pair's_order": {"agree": 3, "disagree": 0}}, "rev-vdW-DF2 against r²SCAN+rVV10": {"on_each_member's_sign": {"agree": 3, "disagree": 0}, "on_each_pair's_order": {"agree": 3, "disagree": 0}, "mean_difference": 0.24, "mean_absolute_difference_as_percent_of_the_mean_size": 18.8, "mean_absolute_difference_in_changes_between_members_as_percent_of_their_mean_size": 13.9}, "RPBE-D3 against r²SCAN+rVV10": {"on_each_member's_sign": {"agree": 3, "disagree": 0}, "on_each_pair's_order": {"agree": 3, "disagree": 0}, "mean_difference": 0.0533, "mean_absolute_difference_as_percent_of_the_mean_size": 4.7, "mean_absolute_difference_in_changes_between_members_as_percent_of_their_mean_size": 21.5}, "HSE06-D3 against r²SCAN+rVV10": {"on_each_member's_sign": {"agree": 3, "disagree": 0}, "on_each_pair's_order": {"agree": 3, "disagree": 0}, "mean_difference": -0.04, "mean_absolute_difference_as_percent_of_the_mean_size": 3.1, "mean_absolute_difference_in_changes_between_members_as_percent_of_their_mean_size": 6.3}, "ωB97M-V against r²SCAN+rVV10": {"on_each_member's_sign": {"agree": 3, "disagree": 0}, "on_each_pair's_order": {"agree": 3, "disagree": 0}, "mean_difference": -0.0833, "mean_absolute_difference_as_percent_of_the_mean_size": 6.5, "mean_absolute_difference_in_changes_between_members_as_percent_of_their_mean_size": 19.0}}}]}